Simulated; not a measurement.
{"title": "Diffusion of Ru through MoP, as an interstitial", "series": ["Guests in MoP, between the sites", "Ru in conducting borides, oxides and phosphides, between the sites"], "method": "Plane-wave PAW DFT in our DFT code, in a neutral periodic cell of the ideal crystal, of fixed size, at 0 K, with no zero-point energy or spin–orbit coupling. The learned potential PET-OMat-S 1.0 proposed starting structures, and gives none of the values. r²SCAN relaxed them with quicker settings: a 2×2×2 k-mesh, a smearing of 0.2 eV, coarser grids, larger cores for a host's late metals, and plane waves that fade out around 390 eV. r²SCAN's energies are single points at those structures, on a 5×5×5 mesh (interpolated from a coarser one) with that cutoff at 450 eV and a search for lower electronic and magnetic states, and are extrapolated from a smearing of 0.1 eV to none. PBEsol, RPBE and optB86b-vdW gave single points on the coarse mesh, with spin only where r²SCAN has moments and with those structures stretched to each one's own lattice, and take r²SCAN's correction for the mesh. HSE06 did likewise at r²SCAN's lattice, for r²SCAN's lowest form and highest saddle alone, though a hybrid on so coarse a mesh is unreliable in a conductor.", "search": "The potential found 9 forms and tried 46 paths between them. r²SCAN then made 24 relaxations, screened the saddles that could matter by single points, and made 18 climbing-image elastic bands, from bent starts. No saddle's vibrations were calculated. The search lets the guest push out a host atom that stays near, but adds no other defect to the ideal crystal. This is diffusion through the perfect lattice, while in a real film grain boundaries are often much faster.", "definitions": "The migration barrier is the highest saddle of the lowest path found on which the guest can travel without end, over the defect's lowest form. The highest saddle over the guest's own element is the solution energy plus the barrier. The guest comes from hexagonal close-packed Ru. A relaxation volume is by how much the defect would swell the crystal at a fixed shape (which the bulk modulus also assumes), and directions are on the conventional cell's three axes.", "known_errors": "Interstitials' barriers in compounds haven't been checked against measurements. In tests, a final mesh 1.6 times as dense moved 9 barriers by 0.01 eV on average (0.4% of their size, and 0.03 eV at most), and 21 vacancies' formation energies by 0.03 eV on average (1.4% of their size, and 0.13 eV at most). Cells of twice the size moved 14 barriers by 0.09 eV on average (3.0% of their size, and 0.39 eV at most), and 12 vacancies' formation energies by 0.07 eV on average (2.3% of their size, and 0.29 eV at most). VASP in our DFT code's place moved 7 barriers by 0.01 eV on average (0.3% of their size, and 0.02 eV at most), and 4 vacancies' formation energies by 0.01 eV on average (0.3% of their size, and 0.02 eV at most). The search can miss a lower path or form. Of 53 routes that a test searched again, twice as hard and with other potentials, 4 ended with a saddle or a resting form over 0.1 eV lower, and 2 with one that much higher, by up to 23% of the barrier. ", "host": {"name": "MoP", "structure": "WC type", "space_group": "P-6m2 (187)", "r²SCAN lattice constants, Å": [3.236, 3.236, 3.181], "r²SCAN bulk modulus, GPa": 233, "supercell": "128 sites, at least 12.73 Å from their images", "formation energy, eV per atom": {"r²SCAN": -0.71, "PBEsol": -0.76, "RPBE": -0.63, "optB86b-vdW": -0.69}, "r²SCAN mean Bader charges, e": {"Mo": 0.81, "P": -0.81}, "r²SCAN chemical potentials, in eV from the pure elements'": {"Mo-rich": {"Mo": 0.0, "P": -1.41}, "P-rich": {"Mo": -1.41, "P": 0.0}}}, "values": {"migration barrier, eV": {"r²SCAN": 1.49, "PBEsol": 1.61, "RPBE": 1.45, "optB86b-vdW": 1.51, "HSE06": 1.45}, "solution energy, eV": {"r²SCAN": 5.55, "PBEsol": 5.6, "RPBE": 5.27, "optB86b-vdW": 5.47}, "highest saddle over the guest's own element, eV": {"r²SCAN": 7.03, "PBEsol": 7.21, "RPBE": 6.72, "optB86b-vdW": 6.98}, "directions": "That barrier is for travel within the (0 0 1) plane or any equivalent.", "migration barrier in all three dimensions, eV": {"r²SCAN": 1.62, "PBEsol": 1.83, "RPBE": 1.63, "optB86b-vdW": 1.68}, "agreement": "r²SCAN, PBEsol, RPBE and optB86b-vdW put the migration barrier from 1.45 to 1.61 eV, a spread of 11% of r²SCAN's value."}, "rates": {"about": "Each is log₁₀ of a rate in s⁻¹, as ν exp(−E/kT) with that functional's energy. ν is 3.4 THz, the frequency in a sine-shaped well of the limiting hop's r²SCAN height, length and mass. That leaves out the entropy and the number of equivalent hops, which can add two or more decades, and an error of 0.1 eV is 0.75 decades at 400 °C.", "one interstitial's passages over the highest saddle": {"100 °C": {"r²SCAN": -7.6, "PBEsol": -9.3, "RPBE": -7.1, "optB86b-vdW": -7.9}, "400 °C": {"r²SCAN": 1.4, "PBEsol": 0.5, "RPBE": 1.7, "optB86b-vdW": 1.2}, "800 °C": {"r²SCAN": 5.5, "PBEsol": 5.0, "RPBE": 5.7, "optB86b-vdW": 5.4}}}, "the lowest form, in r²SCAN": {"form": "The guest lies off the sites, 1.87 Å from the nearest.", "guest's nearest atoms' distances, Å": {"P": [2.13, 2.13, 2.13], "Mo": [2.61, 2.61, 2.61, 2.61, 2.61, 2.61]}, "guest's Bader charge, e": -0.72, "guest's Bader volume, Å³": 13.8, "guest's moment, μB": 0.0, "relaxation volume, Å³": 21.1, "atoms around the guest (x y z from it, Å)": "P 1.84 1.07 0.00; P -0.01 -2.13 0.00; P -1.84 1.06 0.00; Mo 1.76 -1.01 -1.64; Mo 1.76 -1.01 1.64; Mo 0.00 2.03 -1.64; Mo -1.76 -1.01 -1.64; Mo 0.00 2.03 1.64; Mo -1.76 -1.01 1.64"}, "the highest saddle, in r²SCAN": {"on a hop in which": "the guest moves 2.0 Å and an atom of Mo moves 1.42 Å", "guest's nearest atoms' distances, Å": {"P": [2.16, 2.25, 2.48, 2.73], "Mo": [2.17, 2.63, 2.75]}, "guest's Bader charge, e": -0.25, "guest's Bader volume, Å³": 14.3, "guest's moment, μB": 0.0, "relaxation volume, Å³": 23.9, "atoms around the guest (x y z from it, Å)": "P 1.70 -0.27 -1.31; Mo -1.06 1.30 1.37; P -1.98 -0.25 -1.03; P 1.24 -0.16 2.15; Mo 1.43 -2.13 0.58; P -0.25 2.54 -0.97; Mo -0.23 0.71 -2.65; Mo -1.91 -2.14 0.56; Mo 2.99 0.72 0.54; P -2.16 -0.43 2.27; P -0.23 -3.02 -1.03"}, "path": {"about": "Energies here are r²SCAN's with the quicker settings, over form A, which is the lowest with the final ones. These hops can be repeated without end, and each round advances the guest by 3.24 Å along [1 1 0] on average.", "forms": {"A": {"energy, eV": 0.0, "form": "The guest lies off the sites, 1.87 Å from the nearest."}, "B": {"energy, eV": 1.32, "form": "The guest is on a site of Mo, 0.67 Å from its centre. An atom of Mo lies off the sites, 2.17 Å from the guest."}}, "hops": [{"from": "A", "to": "B", "in which": "the guest moves 2.0 Å and an atom of Mo moves 1.42 Å", "top, eV": 1.47}, {"from": "B", "to": "A", "in which": "the guest moves 2.0 Å and an atom of Mo moves 1.42 Å", "top, eV": 1.47}]}, "run_times": ["r²SCAN relaxation of the perfect supercell, in our DFT code (128 atoms): 72 s on 16 vCPUs (AMD EPYC).", "r²SCAN single points at the full cutoff, on the fine mesh with a search for lower electronic states, and on the coarse mesh, in our DFT code (128 atoms): 1,116 s on 16 vCPUs (Intel Xeon).", "single points in PBEsol, RPBE, optB86b-vdW, in our DFT code, 2 runs (128 to 129 atoms): 131 to 740 s each on 8 vCPUs (AMD EPYC).", "relaxations of a reference crystal or molecule in each functional, in our DFT code, 8 runs (1 to 8 atoms): 5 to 62 s each on 8 vCPUs (AMD EPYC).", "a search for forms and paths with the learned potential PET-OMat-S 1.0, which only proposes structures (129 atoms): 660 s on 8 vCPUs (Intel Xeon).", "a stretch of the search for the lowest path, which is many r²SCAN relaxations and elastic bands, in our DFT code, 7 runs (129 atoms): 475 to 7,148 s each on 16 vCPUs (AMD EPYC).", "r²SCAN single points at the full cutoff, on the fine mesh with a search for lower electronic states, and on the coarse mesh, in our DFT code, 3 runs (129 atoms): 417 to 794 s each on 32 vCPUs (AMD EPYC, Intel Xeon).", "single points in HSE06, in our DFT code (129 atoms): 54 s on one H200."]}